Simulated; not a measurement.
{"material": "Pm-3m HfIr₃(110) on R-3m KSmS₂(10-14)", "family": "metals on semiconductors and insulators", "design": {"substrate": "KSmS2", "film": "HfIr3", "fit": 1}, "method": "One abrupt interface between two stoichiometric slabs in vacuum, at 0 K, with the film strained to the substrate. Indices are on the axes of each space group's standard setting. Each crystal was relaxed beforehand in r²SCAN+rVV10 in VASP. The learned potential PET-MAD ranked its faces and endings, and with D3 chose the arrangement, and but for magnetic metals and some other magnets set the film's thinning and inner displacements and each slab's far face, which DFT holds as they are. r²SCAN+rVV10 in our DFT code (PAW, 480 eV, dipole correction) relaxed up to 6 Å on each side of the interface, and the same atoms of each slab alone, for up to three pairs of endings. The values are those of the pair with the highest work of separation less the cost of its two cuts, which is the potential's less what the bare slabs gain in DFT. Band edges are those of the unstrained bulk crystals in HSE06, plus any spin–orbit shift from r²SCAN in VASP, lined up by the atoms' potentials in each slab's middle, and followed to the interface along any field there.", "check_against_measurements": {"summary": "The barriers were compared with published measurements on 249 pairs, whatever face was measured and with a pair's two barriers related by its measured gap, and were 0.45 eV off for electrons and 0.53 for holes (root mean square), with the largest misses on wide gaps. Their differences between two substrates under one metal beat predicting none, though for electrons only narrowly without the gaps of over 5 eV, but those between two metals on one substrate didn't: they were 0.44 eV off against 0.38, though 70% of those measured at 0.2 eV or more had the right sign. The works were compared with those of 62 pairs, mostly from liquid drops on ceramics or glass and then raised by 28% (the median by which the solid metals' calculated surface energies exceed their liquids' measured surface tensions), and were 0.76 J/m² too high on average, most of all on nitrides, SiC and diamond, and their differences were worse than predicting none (1.04 against 0.54 J/m²). The dipole is unchecked. Where two metals' barriers were calculated to differ by 0.65 eV or more, the measured difference was typically a third of that, so a ranking of metals is the calculation's, and may not hold in real contacts. The 25 electron barriers that were calculated at 0.6 eV or less, with 1.5 eV or more for holes, were 0.5 eV too low on average. About a fifth of the library was added after this comparison: most of its magnets, ordered alloys and semimetals, every crystal of over 24 atoms, and those with Pr, Nd or a noble gas. Eleven electron barriers with those metals, seven of them Cr's, were then 0.77 eV off, or 0.43 without Cr on BN, which was 2.2 eV too low. Three more were stopped unfinished.", "properties": {"electron barrier": {"bar": "missed, with an error in a change of substrate of 0.63 eV, against a bar of 0.40 and 1.31 for predicting no change", "least_change_taken_as_resolved": "0.65 eV"}, "hole barrier": {"bar": "missed, with an error in a change of substrate of 0.80 eV, against a bar of 0.40 and 1.71 for predicting no change", "least_change_taken_as_resolved": "0.8 eV"}}, "failed": {"a barrier's change between two metals on one substrate": "an error of 0.44 eV, against a bar of 0.40 and 0.38 for predicting no change", "work of separation": "an error in a change of 1.04 J/m², against a bar of 0.45 and 0.54 for predicting no change"}}, "known_limit": "Against measurements of liquid metals on crystals with a gap, this method's works of separation did worse than predicting no change. They are those of ideal, clean faces, and can be many times the measured ones, above all on diamond, SiC and nitrides. Where our DFT code holds a lanthanide's 4f shell in the core, it uses pslibrary's PAW files with an added f projector. That projector was set by agreement with VASP, so a repeat in VASP isn't wholly independent.", "warnings": ["The 4f electrons of Sm are held in the core, as for a trivalent atom, by pslibrary's PAW files with an added f projector that was set by agreement with VASP.", "Nothing tests how far the two crystals would react in time, or whether this interface could be grown. Other faces, endings or oxygen contents can give very different values."], "substrate": {"formula": "KSmS2", "space_group": "R-3m", "lattice_lengths_A": [4.114, 4.114, 21.859], "face": "(10-14)", "cells_in_the_ending": 1, "outer_planes_before_relaxing": "KSmS, S at 0.3 Å, KSmS at 3.1 Å", "on_the_relaxed_bare_face": "each element's outermost atom lies at a depth of 0.0 Å for S, 0.0 Å for K and 0.3 Å for Sm", "hse06_gap_eV": 3.09, "r2scan_rvv10_gap_without_spin_orbit_coupling_eV": 2.55, "spin_orbit_coupling_included": true, "bare_ionisation_energy_eV": 5.37, "bare_electron_affinity_eV": 2.28}, "film": {"formula": "HfIr3", "space_group": "Pm-3m", "lattice_lengths_A": [3.926, 3.926, 3.926], "face": "(110)", "cells_in_the_ending": 1, "outer_planes_before_relaxing": "Ir₂, HfIr at 1.4 Å, Ir₂ at 2.8 Å", "on_the_relaxed_bare_face": "each element's outermost atom lies at a depth of 0.0 Å for Ir and 1.2 Å for Hf", "note": "The lattice lengths are the unstrained crystal's, and the bare levels the strained film's.", "bare_work_function_eV": 4.73}, "fit": "3 cells of HfIr₃(110) on 2 of KSmS₂(10-14), with [001] along [1-210], in 71.6 Å² and 116 atoms; the film is strained by +4.8% and +4.4% in the plane and −1.9% along its normal", "values": {"electron_barrier_eV": 1.18, "hole_barrier_eV": 1.91, "work_of_separation_J_per_m2": 2.18, "shortest_distance_across_A": 2.28, "interface_dipole_eV": 1.27}, "standard_errors": {}, "definitions": {"electron_barrier_eV": "The substrate's conduction edge less the Fermi level.", "hole_barrier_eV": "The Fermi level less the substrate's valence edge.", "work_of_separation_J_per_m2": "The energy to part the interface into two relaxed slabs, with the film still strained.", "shortest_distance_across_A": "The shortest distance between an atom of the substrate and one of the film.", "interface_dipole_eV": "How far joining raises the film's levels against the substrate's, from where a common vacuum level puts them."}, "search": ["the learned potential PET-MAD, with D3's dispersion, relaxed 32 placings of 2 pairs of endings, and has a work of separation of 2.30 J/m² for this one", "KSmS₂ ends, before relaxing and in one cell of its face, in KSmS, S at 0.3 Å, KSmS at 3.1 Å", "HfIr₃ ends, before relaxing and in one cell of its face, in Ir₂, HfIr at 1.4 Å, Ir₂ at 2.8 Å", "the potential has no spin, and was given Y in place of Sm"], "other_endings": ["in the same DFT with HfIr₃ ending in HfIr, Ir₂ at 1.4 Å, HfIr at 2.8 Å, which ranks 0.59 J/m² behind: electron barrier 1.12 eV, hole barrier 1.97 eV, dipole +0.77 eV and work of separation 1.60 J/m², with a bare work function of 4.18 eV for HfIr₃ and Ir–S nearest across (its joined cell's furthest atom, of Sm, moved 0.46 Å)"], "bonding": "shortest distance across 2.28 Å (Ir–S, the film's atom first); contacts within 1.17 times their covalent radii and 0.7 Å of both atoms' shortest: Ir–S 8.4 per nm² at 2.28–2.42 Å, Ir–Sm 7.0 per nm² at 2.97–3.18 Å, Hf–Sm 1.4 per nm² at 3.47 Å, Ir–K 1.4 per nm² at 3.57 Å, Hf–K 1.4 per nm² at 3.68 Å", "structure": {"cell_A": [[4.114, 0.0, 0.0], [0.0, 17.397, 0.0], [0.0, 0.0, 46.08]], "symbols": "S K Sm S S K Sm S S K Sm S S K Sm S S K Sm S S K Sm S S K Sm S S K Sm S S K Sm S S K Sm S S K Sm S S K Sm S S K Sm S S K Sm S Hf Ir Ir Ir Hf Ir Ir Ir Hf Ir Ir Ir Hf Ir Ir Ir Hf Ir Ir Ir Hf Ir Ir Ir Hf Ir Ir Ir Hf Ir Ir Ir Hf Ir Ir Ir Hf Ir Ir Ir Hf Ir Ir Ir Hf Ir Ir Ir Hf Ir Ir Ir Hf Ir Ir Ir Hf Ir Ir Ir", "substrate_atoms": 56, "positions_from_the_learned_potential_A": [[2.06, 8.33, 7.03], [0.0, 5.79, 7.05], [0.0, 1.36, 7.4], [2.06, 3.27, 7.38], [4.11, 1.49, 10.03], [2.06, 7.68, 10.11], [2.06, 3.39, 10.12], [4.11, 5.24, 10.3], [2.06, 3.34, 12.88], [0.0, 0.91, 13.04], [0.0, 5.26, 13.04], [2.06, 7.18, 13.21], [4.11, 5.29, 15.86], [2.06, 2.86, 16.03], [2.06, 7.21, 16.03], [0.0, 0.43, 16.2], [2.06, 7.24, 18.85], [0.0, 4.81, 19.01], [0.0, 0.46, 19.01], [2.06, 2.38, 19.18], [0.0, 0.46, 21.71], [2.07, 6.66, 21.94], [2.06, 2.35, 21.92], [0.0, 4.21, 22.15], [2.06, 2.27, 24.61], [0.0, 17.36, 24.74], [0.0, 4.15, 24.94], [2.06, 6.15, 25.07], [2.06, 17.03, 7.03], [0.0, 14.49, 7.05], [0.0, 10.06, 7.4], [2.06, 11.97, 7.38], [4.11, 10.18, 10.03], [2.06, 16.38, 10.11], [2.06, 12.09, 10.12], [4.11, 13.94, 10.3], [2.06, 12.04, 12.88], [0.0, 9.61, 13.04], [0.0, 13.96, 13.04], [2.06, 15.88, 13.21], [4.11, 13.99, 15.86], [2.06, 11.56, 16.03], [2.06, 15.91, 16.03], [0.0, 9.13, 16.2], [2.06, 15.93, 18.85], [0.0, 13.5, 19.01], [0.0, 9.16, 19.01], [2.06, 11.08, 19.18], [0.0, 9.17, 21.7], [2.06, 15.35, 22.0], [2.06, 11.06, 21.92], [0.0, 12.9, 22.23], [2.06, 10.87, 24.6], [0.0, 8.56, 24.69], [0.0, 12.69, 25.08], [2.06, 14.88, 25.19], [0.0, 3.33, 39.05], [0.01, 6.23, 39.04], [2.06, 1.88, 37.93], [2.06, 4.78, 37.93], [0.0, 6.23, 36.45], [0.01, 3.33, 36.49], [2.06, 4.78, 35.15], [2.06, 1.89, 35.15], [0.01, 3.33, 33.75], [0.0, 6.23, 33.75], [2.06, 1.89, 32.39], [2.06, 4.78, 32.39], [4.11, 6.23, 31.0], [0.01, 3.33, 31.02], [2.06, 4.74, 29.66], [2.06, 1.9, 29.65], [0.0, 3.3, 28.29], [0.01, 6.27, 28.28], [2.06, 1.85, 26.94], [2.06, 4.79, 27.04], [0.0, 14.93, 39.05], [0.01, 0.43, 39.04], [2.06, 13.48, 37.93], [2.06, 16.38, 37.93], [0.0, 0.44, 36.45], [0.01, 14.93, 36.49], [2.06, 16.38, 35.15], [2.06, 13.48, 35.15], [0.01, 14.93, 33.75], [0.0, 0.43, 33.75], [2.06, 13.49, 32.39], [2.06, 16.38, 32.39], [0.0, 0.44, 31.0], [0.01, 14.93, 31.02], [2.06, 16.36, 29.68], [2.06, 13.49, 29.69], [0.0, 14.96, 28.32], [0.01, 0.43, 28.24], [2.06, 13.47, 27.03], [2.06, 16.39, 27.02], [0.0, 9.13, 39.05], [0.01, 12.03, 39.04], [2.06, 7.68, 37.93], [2.06, 10.58, 37.93], [0.0, 12.03, 36.45], [0.01, 9.13, 36.49], [2.06, 10.58, 35.15], [2.06, 7.69, 35.15], [0.01, 9.13, 33.75], [0.0, 12.03, 33.75], [2.06, 7.69, 32.39], [2.06, 10.58, 32.39], [0.0, 12.02, 31.0], [0.01, 9.13, 31.0], [2.06, 10.55, 29.64], [2.06, 7.75, 29.67], [4.11, 9.16, 28.26], [0.01, 12.02, 28.24], [2.06, 7.54, 27.05], [2.06, 10.7, 26.95]], "relaxed_positions_A": [[2.06, 8.33, 7.03], [0.0, 5.79, 7.05], [0.0, 1.36, 7.4], [2.06, 3.27, 7.38], [4.11, 1.49, 10.03], [2.06, 7.68, 10.11], [2.06, 3.39, 10.12], [4.11, 5.24, 10.3], [2.06, 3.34, 12.88], [0.0, 0.91, 13.04], [0.0, 5.26, 13.04], [2.06, 7.18, 13.21], [4.11, 5.29, 15.86], [2.06, 2.86, 16.03], [2.06, 7.21, 16.03], [0.0, 0.43, 16.2], [2.06, 7.24, 18.85], [0.0, 4.81, 19.01], [0.0, 0.46, 19.01], [2.06, 2.38, 19.18], [0.0, 0.42, 21.78], [2.06, 6.69, 21.97], [2.06, 2.36, 21.97], [0.0, 4.26, 22.18], [2.06, 2.21, 24.72], [0.0, 17.38, 24.81], [0.0, 4.18, 25.02], [2.06, 6.2, 25.17], [2.06, 17.03, 7.03], [0.0, 14.49, 7.05], [0.0, 10.06, 7.4], [2.06, 11.97, 7.38], [4.11, 10.18, 10.03], [2.06, 16.38, 10.11], [2.06, 12.09, 10.12], [4.11, 13.94, 10.3], [2.06, 12.04, 12.88], [0.0, 9.61, 13.04], [0.0, 13.96, 13.04], [2.06, 15.88, 13.21], [4.11, 13.99, 15.86], [2.06, 11.56, 16.03], [2.06, 15.91, 16.03], [0.0, 9.13, 16.2], [2.06, 15.93, 18.85], [0.0, 13.5, 19.01], [0.0, 9.16, 19.01], [2.06, 11.08, 19.18], [0.0, 9.14, 21.77], [2.06, 15.38, 22.04], [2.06, 11.08, 21.98], [0.0, 12.97, 22.31], [2.06, 10.76, 24.7], [0.0, 8.51, 24.73], [0.0, 12.6, 25.21], [2.06, 14.98, 25.38], [0.0, 3.38, 39.12], [0.0, 6.27, 39.11], [2.06, 1.92, 37.99], [2.06, 4.83, 38.0], [0.0, 6.28, 36.52], [0.01, 3.38, 36.56], [2.06, 4.82, 35.22], [2.06, 1.93, 35.22], [0.0, 3.38, 33.82], [0.0, 6.28, 33.82], [2.06, 1.93, 32.46], [2.06, 4.82, 32.46], [4.12, 6.27, 31.1], [0.0, 3.36, 31.1], [2.06, 4.76, 29.76], [2.06, 1.95, 29.73], [0.0, 3.35, 28.39], [0.0, 6.29, 28.4], [2.06, 1.87, 27.04], [2.06, 4.88, 27.16], [0.0, 14.98, 39.12], [0.0, 0.47, 39.11], [2.06, 13.52, 37.99], [2.06, 16.43, 38.0], [0.0, 0.48, 36.52], [0.01, 14.98, 36.56], [2.06, 16.42, 35.22], [2.06, 13.53, 35.22], [0.0, 14.98, 33.82], [0.0, 0.48, 33.82], [2.06, 13.53, 32.46], [2.06, 16.42, 32.46], [0.0, 0.49, 31.09], [0.0, 14.97, 31.11], [2.06, 16.42, 29.76], [2.06, 13.54, 29.77], [0.0, 15.01, 28.45], [0.0, 0.5, 28.34], [2.06, 13.53, 27.13], [2.06, 16.5, 27.11], [0.0, 9.18, 39.12], [0.0, 12.07, 39.11], [2.06, 7.72, 37.99], [2.06, 10.63, 38.0], [0.0, 12.08, 36.52], [0.01, 9.18, 36.56], [2.06, 10.62, 35.22], [2.06, 7.73, 35.22], [0.0, 9.18, 33.82], [0.0, 12.08, 33.82], [2.06, 7.73, 32.46], [2.06, 10.62, 32.46], [0.0, 12.07, 31.1], [0.0, 9.19, 31.08], [2.06, 10.59, 29.71], [2.06, 7.81, 29.75], [4.12, 9.18, 28.35], [0.0, 12.08, 28.34], [2.06, 7.58, 27.16], [2.06, 10.77, 27.05]], "largest_force_eV_per_A": 0.052}, "run_times": ["structure search with the learned potential PET-MAD and D3 (116 atoms): 169 s on 16 vCPUs (AMD EPYC).", "r²SCAN+rVV10 potentials and edges of a bulk crystal in our DFT code (4 atoms): 5 s on 16 vCPUs (AMD EPYC).", "HSE06 band edges of a bulk crystal in our DFT code (4 atoms): 26 s on 16 vCPUs (Intel Xeon).", "r²SCAN+rVV10 relaxation of a slab in our DFT code, 5 runs (56 to 116 atoms): 161 to 1,206 s each on 16 vCPUs (AMD EPYC, Intel Xeon).", "r²SCAN+rVV10 single point of a slab in our DFT code, 5 runs (56 to 116 atoms): 44 to 605 s each on 16 vCPUs (AMD EPYC, Intel Xeon)."]}